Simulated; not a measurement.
{"series": "Paramagnetic Mn on a site of a group-IV crystal, at the charge -2, with S = 5/2", "what_changes": "the host or the site, and with them perhaps the atom that holds the spin", "about": "These values are gathered from the members' own records, and the series may have further members that aren't given here. A pair of members is compared in the methods that have both. The methods disagree on it if two put it in opposite orders, each by more than any stated margin, and it's otherwise too close to tell if one is within that margin. Signs are counted likewise. A percentage is null where the mean size is within the margin. Agreement between methods doesn't show that they're right.", "quantities": [{"quantity": "the isotropic hyperfine coupling of ⁵⁵Mn, in MHz", "methods_and_checks": ["These are calculated by DFT in VASP, in HSE06, a dielectric-dependent PBE0, r²SCAN and PBEsol, all at HSE06's static structure, with no spin–orbit coupling. Even in the hybrids, a small isotropic part can be off by tens of per cent or more for that reason, as each record's tests on radicals show. Each cell has one k-point. For the same spin density a coupling goes as 1/S. Against measured couplings, HSE06's median error in size was 7% for nuclei other than transition-metal guests' own, which passed our check, and 39% for those, which missed it: d³ and d⁵ ions were too small, and the d⁷ and d⁸ ions of Co, Ni and Cu too large."], "members": [{"member": "Mn_Ge(-2) in germanium", "HSE06": -48.7, "DD-PBE0": -35.5, "PBEsol": -29.8}, {"member": "Mn_Si(-2) in 3C-SiC", "note": "its own record has a further note", "HSE06": -73.8, "DD-PBE0": -66.6, "PBEsol": -48.5}, {"member": "Mn_Si(-2) in 4H-SiC", "note": "on the hexagonal site of Si", "HSE06": -76.4, "DD-PBE0": -70.4, "PBEsol": -58.8}, {"member": "Mn_Si(-2) in SiGe, ordered as zinc blende (the real alloy is random)", "HSE06": -50.2, "DD-PBE0": -38.7, "PBEsol": -30.0}, {"member": "Mn_Si(-2) in silicon", "HSE06": -47.9, "DD-PBE0": -38.2, "PBEsol": -26.0}]}, {"quantity": "the net spin in the space that is nearer to the guest than to any other atom, in electrons", "methods_and_checks": ["These are calculated by DFT in VASP, in HSE06, a dielectric-dependent PBE0, r²SCAN and PBEsol, all at HSE06's static structure, with no spin–orbit coupling. Even in the hybrids, a small isotropic part can be off by tens of per cent or more for that reason, as each record's tests on radicals show. Each cell has one k-point. For the same spin density a coupling goes as 1/S. Against measured couplings, HSE06's median error in size was 7% for nuclei other than transition-metal guests' own, which passed our check, and 39% for those, which missed it: d³ and d⁵ ions were too small, and the d⁷ and d⁸ ions of Co, Ni and Cu too large."], "members": [{"member": "Mn_Ge(-2) in germanium", "HSE06": 4.628, "DD-PBE0": 4.333, "r²SCAN": 4.438, "PBEsol": 4.14}, {"member": "Mn_Si(-2) in 3C-SiC", "note": "its own record has a further note", "HSE06": 4.296, "DD-PBE0": 4.11, "r²SCAN": 3.969, "PBEsol": 3.45}, {"member": "Mn_Si(-2) in 4H-SiC", "note": "on the hexagonal site of Si", "HSE06": 4.362, "DD-PBE0": 4.238, "r²SCAN": 4.185, "PBEsol": 3.927}, {"member": "Mn_Si(-2) in SiGe, ordered as zinc blende (the real alloy is random)", "HSE06": 4.649, "DD-PBE0": 4.404, "r²SCAN": 4.469, "PBEsol": 4.117}, {"member": "Mn_Si(-2) in silicon", "HSE06": 4.573, "DD-PBE0": 4.299, "r²SCAN": 4.342, "PBEsol": 3.789}], "agreement": {"margin": 0.02, "all methods": {"on_each_member's_sign": {"agree": 5, "disagree": 0}, "on_each_pair's_order": {"agree": 8, "disagree": 2}}, "DD-PBE0 against HSE06": {"on_each_member's_sign": {"agree": 5, "disagree": 0}, "on_each_pair's_order": {"agree": 10, "disagree": 0}, "mean_difference": -0.225, "mean_absolute_difference_as_percent_of_the_mean_size": 5.0, "mean_absolute_difference_in_changes_between_members_as_percent_of_their_mean_size": 44.2}, "r²SCAN against HSE06": {"on_each_member's_sign": {"agree": 5, "disagree": 0}, "on_each_pair's_order": {"agree": 10, "disagree": 0}, "mean_difference": -0.221, "mean_absolute_difference_as_percent_of_the_mean_size": 4.9, "mean_absolute_difference_in_changes_between_members_as_percent_of_their_mean_size": 36.1}, "PBEsol against HSE06": {"on_each_member's_sign": {"agree": 5, "disagree": 0}, "on_each_pair's_order": {"agree": 8, "disagree": 2}, "mean_difference": -0.617, "mean_absolute_difference_as_percent_of_the_mean_size": 13.7, "mean_absolute_difference_in_changes_between_members_as_percent_of_their_mean_size": 115.0}}}]}